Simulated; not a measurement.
{"formula": "Ca5Nb4O15", "space_group": "P-3m1", "property": "lattice thermal conductivity", "of": {"temperature_K": 300}, "method": {"name": "harmonic phonons by finite displacements in r²SCAN", "program": "Our DFT code for the forces and phonopy 4.13 for the interpolation, with our own scripts for the force constants and sums", "known_error": "In our tests of r²SCAN, 11 of 136 crystals with a measured structure had an imaginary mode, and in 7 crystals whose lowest mode was at 20i to 73i cm⁻¹, VASP's lay within 9 cm⁻¹ of it."}, "notes": ["The remaining notes are on the crystal's structure and ground state.", "In a wide-gap oxide of Ti, V, Nb, Ta, Mo or W, the gap in r²SCAN is typically 0 to 15% below the measured edge of absorption, by our tests."], "caution": "Some of these results are doubtful; see the notes after them.", "values": {"conductivity_W_per_m_K": null}, "structure": {"cell": {"a": 5.576, "c": 11.302}, "sites": [["Ca", "1a", 0, 0, 0], ["Ca", "2d", "1/3", "2/3", 0.2349], ["Ca", "2d", "1/3", "2/3", 0.549], ["Nb", "2c", 0, 0, 0.3218], ["Nb", "2d", "1/3", "2/3", 0.894], ["O", "3e", 0.5, 0, 0], ["O", "6i", 0.1629, 0.8371, 0.8048], ["O", "6i", 0.1727, 0.8273, 0.3948]], "relaxed_in": "r²SCAN", "starting_structure": "a guess, made by putting other elements into another crystal's structure, and relaxing or resizing it with learned potentials"}, "ground_state": {"method": "r²SCAN", "program": "our DFT code", "energy_above_hull_meV_per_atom": 94, "magnetic_order": "none"}, "notes_on_the_results": {"notes": ["No conductivity was calculated, since the Boltzmann equation needs every phonon to be real.", "There are imaginary modes at 4 of the 4 wavevectors that were calculated. The lowest calculated mode is 206i cm⁻¹ at A. It has 100% of its kinetic energy on O, and moves the atoms mostly perpendicular to c. O moves furthest. So the crystal would distort at 0 K, unless zero-point motion prevents it. Heat can make such a structure stable, which harmonic phonons can't show."]}, "run_times": {"this_property": ["Our DFT code, r²SCAN single point (24 atoms, 72 k-points): 18 s on 4 vCPUs (AMD EPYC).", "Our DFT code, r²SCAN single point, 77 runs: from 12 s (24 atoms, 72 k-points) to 63 s (48 atoms, 36 k-points) on 16 vCPUs (AMD EPYC), summing to 36 min.", "Our DFT code, r²SCAN DFPT permittivity and Born charges with their ground state (24 atoms, 36 k-points, further k-points of its own for the field's response): 24 s on 16 vCPUs (AMD EPYC).", "phonopy, phonon spectrum and thermal properties from given force constants (24 atoms): 7 s on 4 vCPUs (AMD EPYC).", "phonopy, phonon density of states from given force constants (24 atoms): 3 s on 4 vCPUs (AMD EPYC).", "Together these used 9.6 vCPU-hours."]}}